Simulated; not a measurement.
{"series": "Adsorption of AlCl3 on metals with adsorbed O, beyond DFT", "what_changes": "the metal, with its usual cover of O", "about": "These values are gathered from the members' own records, and the series may have further members that aren't given here. A pair of members is compared in the methods that have both. The methods disagree on it if two put it in opposite orders, each by more than any stated margin, and it's otherwise too close to tell if one is within that margin. Signs are counted likewise. A percentage is null where the mean size is within the margin. Agreement between methods doesn't show that they're right.", "quantities": [{"quantity": "adsorption energy, in eV", "methods_and_checks": ["Plane-wave PAW DFT, with one adsorbate in a periodic slab's cell. A learned potential proposed the poses, r²SCAN+rVV10 relaxed the best, and the other functionals took its lowest structure, which they relaxed again on metals and left as it was elsewhere, so another form may be lower in them. Each value is for the lowest structure found in which the adsorbate stays whole, counted from the clean slab and the free adsorbate, and is negative for binding. A member that reacted in every start, or in effect in its lowest structure, is missing. Reactions weren't searched for and no barrier was calculated, so a member with no remark on a lower product may be only metastable too. Members can also differ in their cell, as each one's coverage shows, and unlike surfaces in their slab's thickness and in how fully they're ended. The methods beyond DFT are single points on r²SCAN+rVV10's structures. The RPA takes the whole slab and PBEsol's orbitals, and rSE adds renormalised single excitations. A CCSD(T)-corrected value is RPA+rSE's on the slab, or failing that r²SCAN+rVV10's, plus CCSD(T)'s difference from it on a capped cluster."], "members": [{"member": "Mo(110), with half a layer of O in threefold hollows (2×1)", "note": "0.9 per nm²; Al bonded to the surface's O at 1.78 Å; counted from the monomer, though its vapour can be largely dimers; the search also met a lower product of a reaction, at -2.97 eV in r²SCAN+rVV10; in r²SCAN+rVV10 its class is unchecked against measurements; in RPA its class is unchecked against measurements", "RPA": -1.95, "r²SCAN+rVV10": -2.22, "rev-vdW-DF2": -1.94, "vdW-DF2": -1.67}, {"member": "Ru(0001), with a quarter layer of O in hcp hollows (2×2)", "note": "1.0 per nm²; Al bonded to the surface's O at 1.79 Å; counted from the monomer, though its vapour can be largely dimers; in r²SCAN+rVV10 its class is unchecked against measurements; in RPA its class is unchecked against measurements", "RPA": -2.21, "r²SCAN+rVV10": -2.55, "rev-vdW-DF2": -2.2, "vdW-DF2": -1.96}, {"member": "W(110), with half a layer of O in threefold hollows (2×1)", "note": "0.9 per nm²; Al bonded to the surface's O at 1.80 Å; counted from the monomer, though its vapour can be largely dimers; the search also met a lower product of a reaction, at -2.56 eV in r²SCAN+rVV10; in r²SCAN+rVV10 its class is unchecked against measurements; in RPA its class is unchecked against measurements", "RPA": -1.71, "r²SCAN+rVV10": -1.95, "rev-vdW-DF2": -1.67, "vdW-DF2": -1.42}], "agreement": {"margin": 0.05, "all methods": {"on_each_member's_sign": {"agree": 3, "disagree": 0}, "on_each_pair's_order": {"agree": 3, "disagree": 0}}, "r²SCAN+rVV10 against RPA": {"on_each_member's_sign": {"agree": 3, "disagree": 0}, "on_each_pair's_order": {"agree": 3, "disagree": 0}, "mean_difference": -0.283, "mean_absolute_difference_as_percent_of_the_mean_size": 14.5, "mean_absolute_difference_in_changes_between_members_as_percent_of_their_mean_size": 20.0}, "rev-vdW-DF2 against RPA": {"on_each_member's_sign": {"agree": 3, "disagree": 0}, "on_each_pair's_order": {"agree": 3, "disagree": 0}, "mean_difference": 0.02, "mean_absolute_difference_as_percent_of_the_mean_size": 1.0, "mean_absolute_difference_in_changes_between_members_as_percent_of_their_mean_size": 6.0}, "vdW-DF2 against RPA": {"on_each_member's_sign": {"agree": 3, "disagree": 0}, "on_each_pair's_order": {"agree": 3, "disagree": 0}, "mean_difference": 0.273, "mean_absolute_difference_as_percent_of_the_mean_size": 14.0, "mean_absolute_difference_in_changes_between_members_as_percent_of_their_mean_size": 8.0}}}]}